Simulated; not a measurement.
{"formula": "V4CrFe", "space_group": "C2/m", "property": "magnetic ground state among collinear orders", "method": {"name": "r²SCAN", "program": "dft", "known_error": "On metals of V to Ni other than oxides and halides in our tests, it told rightly whether a magnet has a net moment or is an antiferromagnet in 82 of 96, made strong magnets' net moments 14% too large on average, and gave moments to 13 of 22 that have no magnetic order. Its competing phases and elements may have used any of our builds. Put on one zero, their energies agreed within 0.13 meV per atom in nine of ten, but about one magnetic run in fifty ended in another state."}, "notes": ["The moments are spins alone, and a site's is that within a sphere whose radius is about 0.4 of its atom's shortest bond.", "A label such as V1 counts that element's sites, in the structure's order.", "Plain r²SCAN's moments in the antiferromagnetic metals that we tested were about right where the measured ones are large, but 1 to 2 μB too high where those are about 2 μB or less. Plain r²SCAN also gives moments, small or large, to many metals that have no magnetic order."], "caution": "Some of these results are doubtful; see the notes after them.", "structure": {"cell": {"a": 9.303, "b": 2.923, "c": 5.802, "beta": 108.2}, "sites": [["V", "4i", 0.3368, 0, 0.6692], ["V", "4i", 0.3389, 0, 0.1683], ["Cr", "2a", 0, 0, 0], ["Fe", "2c", 0, 0, 0.5]], "relaxed_in": "r²SCAN", "starting_structure": "a guess, made by putting other elements into another crystal's structure, and relaxing or resizing it with learned potentials"}, "values": {"magnetic_order": "antiferromagnetic", "kind_of_order_is_decided_in_this_method": false, "net_moment_μB_per_formula_unit": 0.0, "site_moments_μB": {"V1": [0.68, -0.68], "V2": [0.65, -0.65], "Cr": [0.92, -0.92], "Fe": [1.57, -1.57]}, "list_of_orders": [{"order": "the ground state's order (spins opposed in all of the Cr–V2 pairs at 2.50 Å and all of the V1–V1 pairs at 2.57 Å)", "energy_meV_per_magnetic_atom": -1.1}, {"order": "parallel spins on Cr and Fe with V1 and V2 opposed (0.4 μB on V and 0.6 μB on Cr)", "energy_meV_per_magnetic_atom": 0}, {"order": "no moments", "energy_meV_per_magnetic_atom": 7.7}]}, "ground_state": {"method": "r²SCAN", "program": "dft", "energy_above_hull_meV_per_atom": 0}, "notes_on_the_results": {"notes": ["By their coarse meshes of k-points, the list's energies can be several meV off.", "The magnetic order is undecided, since the lowest states are too close to rank with confidence. The values are for one of them. Spins are opposed in all of the Cr–V2 pairs at 2.50 Å and in all of the Fe–V2 pairs at 2.51 Å. The spins form alternating (010) layers, 1.5 Å apart.", "This is the lowest state found from 43 collinear starts. The list's distances and energies, per V or Cr or Fe atom, are from rougher runs with fewer k-points, on the structure relaxed from parallel spins. With the two compared states relaxed and with the full k-points, this state lies 1.6 meV per V or Cr or Fe atom below the state whose large Cr and Fe spins are parallel."]}}